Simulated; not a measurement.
{"formula": "Y3MgAlS7", "space_group": "P6_3", "property": "dielectric response", "method": {"name": "r²SCAN perturbation theory, at 0 K", "program": "dft", "known_error": "In our tests against measurements, in r²SCAN, electronic permittivities of main-group and closed-shell compounds were typically 4% too high (65 crystals), and static ones under 20 were 4% off (85, mostly measured at room temperature)."}, "notes": ["The indices and the reflectance, at normal incidence, hold well below the gap and above the vibrations, and the polarisability is by Clausius and Mossotti's relation. A single permittivity is a mean over directions, and the single index and the reflectance follow from the mean electronic permittivity. The principal indices are listed lowest first, and the birefringence is their spread.", "Tensors have x along a and y in the plane of a and b, and a Born tensor is that of the atom at its site's listed position, with a row for each direction of the field. An element's sites are numbered in the structure's order.", "The listed frequencies are harmonic, at Γ and transverse, with each degenerate set given once. Stability away from Γ wasn't calculated.", "The static permittivity is for a cell that keeps its shape, so it leaves out any part from a piezoelectric strain.", "The remaining notes are on the crystal's structure and ground state.", "The gap in r²SCAN is typically 20 to 30% too narrow, by our tests."], "caution": "Some of these results are doubtful; see the notes after them.", "values": {"static_permittivity": 15.0, "electronic_permittivity": 6.06, "ionic_permittivity": 8.95, "refractive_index": 2.46, "principal_refractive_indices": [2.46, 2.463, 2.463], "birefringence": 0.003, "reflectance_below_the_gap": 0.178, "electronic_polarisability_Å3_per_formula_unit": 37.6, "static_permittivity_tensor": [[15.2, 0, 0], [0, 15.2, 0], [0, 0, 14.6]], "electronic_permittivity_tensor": [[6.07, 0, 0], [0, 6.07, 0], [0, 0, 6.05]], "born_charges_e": [{"site": "Y", "mean": 3.96, "tensor": [[3.59, -0.05, 0.15], [0.03, 4.54, 0.46], [0.16, 0.05, 3.74]]}, {"site": "Mg", "mean": 2.06, "tensor": [[1.93, 0.01, 0], [-0.01, 1.93, 0], [0, 0, 2.31]]}, {"site": "Al", "mean": 2.61, "tensor": [[2.38, 0.04, 0], [-0.04, 2.38, 0], [0, 0, 3.06]]}, {"site": "S1", "mean": -2.29, "tensor": [[-2.12, -0.04, 0], [0.04, -2.12, 0], [0, 0, -2.63]]}, {"site": "S2", "mean": -2.24, "tensor": [[-2.44, 0.16, 0.22], [0.16, -2.26, -0.11], [0.37, -0.13, -2.03]]}, {"site": "S3", "mean": -2.51, "tensor": [[-2.76, -0.06, 0.18], [-0.13, -2.14, -0.47], [0.12, -0.29, -2.62]]}], "infrared_active_frequencies_cm-1": [64, 100, 114, 119, 147, 170, 175, 186, 204, 208, 223, 224, 242, 257, 257, 274, 279, 304, 348, 361, 437, 474], "permittivity_that_each_adds": [0.01, 0.28, 0.59, 0.51, 0.17, 1.91, 0.69, 0.3, 0.17, 1.27, 0.22, 0.02, 0.05, 1.06, 0.84, 0.07, 0.2, 0.08, 0.12, 0.02, 0.25, 0.15], "other_optical_frequencies_cm-1": [84, 91, 111, 112, 120, 156, 165, 181, 186, 211, 216, 225, 232, 242, 248, 256, 276, 280, 291, 308, 350, 373, 453, 479], "highest_polar_longitudinal_frequency_cm-1": 499}, "structure": {"cell": {"a": 9.7, "c": 6.163}, "sites": [["Y", "6c", 0.1521, 0.3811, 0], ["Mg", "2a", 0, 0, 0.3305], ["Al", "2b", "1/3", "2/3", 0.4237], ["S", "2b", "1/3", "2/3", 0.7867], ["S", "6c", 0.0937, 0.5734, 0.2677], ["S", "6c", 0.1054, 0.2428, 0.5907]], "relaxed_in": "r²SCAN", "starting_structure": "a guess, made by putting other elements into another crystal's structure, and relaxing or resizing it with learned potentials"}, "ground_state": {"method": "r²SCAN", "program": "dft", "energy_above_hull_meV_per_atom": 18, "magnetic_order": "none"}, "notes_on_the_results": {"notes": ["The k-mesh may be coarse for the vibrations. It wasn't refined further, since a small error in their forces would change the static permittivity by under 4%.", "Of the 8.95 that the ions add to the mean permittivity, 1.91 comes from the vibration at 170 cm⁻¹ (kinetic energy 55% S and 37% Y), 1.27 from that at 208 cm⁻¹ (80% S and 20% Y) and 1.06 from that at 257 cm⁻¹ (81% S). The lowest vibration that adds 0.1 or more is at 100 cm⁻¹ (89% Y and 10% S), and adds 0.28. The polar vibrations' mean frequency, weighted by what each adds and taken over inverse squares, is 176 cm⁻¹.", "The lowest optical vibration's kinetic energy is 83% Y and 17% S, and the highest one's 62% Al and 38% S."]}, "run_times": {"this_property": ["r²SCAN DFPT Γ-point phonons, permittivity and Born charges with their ground state (24 atoms, 36 k-points, further k-points of its own for the field's response): 2.3 min on 16 vCPUs (Intel Xeon)."]}}